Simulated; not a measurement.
{"reaction": "MoO2I2 + H → MoO2I + HI", "what": "Abstraction in the gas: H takes I from Mo.", "about": "One reaction of two uncharged molecules in the gas. The first is a precursor for atomic layer or chemical vapour deposition, a fragment of one or the product of its earlier exchanges, and the other a co-reactant, etchant, by-product or radical that it may meet. Such reactions run where doses overlap, and are only analogues of those on a surface. The reaction was listed by rule, so the same pair may react faster in another way, and its molecules may never have been made. Each is taken as a monomer, though some, such as BH3 and many of Al's, dimerise. Formulas show which atoms are joined, and no multiple bonds.", "method": {"program": "PySCF 2.15.1, in Gaussian basis sets with density fitting. Elements beyond Kr have scalar-relativistic core potentials, and lighter ones no relativity.", "search": "The learned potential OrbMol-v2 searched each molecule's shapes, conformers and spins. It sought the path from random guesses with the bonds half made, and by drawing the free molecules together, and followed each saddle down on both sides. Isomers of one complex are taken to interconvert freely.", "structures": "The lowest few forms of each molecule and the lowest path's saddles were relaxed in ωB97X-D3(BJ), in def2-TZVP with def2-SVP on C and H. So were that path's intermediates, and the reactants' complex and the deepest one where the potential binds them by over 34 kJ/mol, in one whole spin. That functional also gave the harmonic vibrations (by finite differences), the dipoles, the Mayer bond orders and the Hirshfeld charges, whose free atoms are spherical, spin-restricted Hartree–Fock ones.", "energies": "Single points on those structures in def2-TZVPD, with no counterpoise correction. ωB97M-V is the main method, and each molecule has the spin that is lowest in it. Open shells are unrestricted, and so is a singlet saddle, pair's complex or molecule with a partly filled d shell, where ωB97X-D3(BJ) finds that lower. Those states were tested for stability only in that functional, from which the others start. The d⁰ molecules of Cr, Ru and Os were tested too, unless a doubt says otherwise, but are taken as open shells only where all four functionals prefer that by 8 kJ/mol or more, since exact exchange favours it. Other singlet molecules are restricted and untested. r²SCAN has no exact exchange, and usually puts barriers too low. Spin–orbit coupling is left out, but for the levels of free O, OH and halogen atoms, which are from separate first-order PBE0 runs in our DFT code.", "CCSD(T)": "On restricted Hartree–Fock orbitals with a frozen core, in def2-TZVPP, plus MP2's change on going to def2-QZVPP. It isn't extrapolated to a complete basis. Transition metals' outer s and p shells, and the d shells of Ga to Br and In to I, are correlated in these valence bases with no counterpoise correction, which overbinds their saddles and complexes (by up to 26 kJ/mol, or 39%, in a few tests in MP2).", "thermal_terms": "Ideal gases at 1 bar, of rigid rotors with unscaled harmonic vibrations, each in one conformer. The entropy of modes under about 100 cm⁻¹ is damped by Grimme's formula. All the methods share these terms.", "rates": "Transition-state theory from the free reactants over each saddle, with Eckart's tunnelling. That is in series with their meeting, as hard spheres 5 Å across, and with the products' parting, by detailed balance with such a meeting (or for a single product, with its falling apart at kT/h). They're forward rates, in the limit of high pressure, with any complex in a steady state. An error of 10 kJ/mol changes one eightfold at 300 °C. The shared entropies' error can be tenfold too, and isn't in the spread."}, "known_errors": ["Against measurements on small molecules, ωB97M-V missed three of our five marks. Its reaction enthalpies are off by 7 kJ/mol on average (8%) in 27 cases with no transition metal, which passed, and by 20 (24%) in 14 with one, which missed. Its 16 rates of abstraction are off threefold on average, which passed. Its 12 other rates are off twentyfold, and their changes between like cases by 106%, which missed. The worst are its only two of transition metals: Ti(NMe2)4 with NH3 is ten million times too slow, for no known reason, and Fe(CO)4 with H2, which changes spin, 20,000 times too fast. Its 20 activation energies are off by 7 kJ/mol (42%), which missed. In that order CCSD(T), which lacks that Ti case, is off by 6%, 16%, elevenfold, eightfold and 21%. Four more cases have no calculated rate. Nearly all the rates are of silanes and germanes, and none is of Mo, W, Ru, Rh or Ir, nor of an exchange between centres, a silylation, an addition to an oxo or a transfer of O.", "In 47 random cases with a rate, most of them small, a separate search from other random starts gave one over ten times higher in 1 (2%), by 300,000 times, and over ten times lower in 2.", "DFT refines only the potential's lowest saddle for a stage, unless that fails. "], "molecules": {"MoO2I2": {"spin": "singlet", "reacting_bonds": ["Mo–I 2.57 Å, order 1.12"], "charges_e": ["Mo +0.75"], "dipole_D": 1.74, "symmetry_number": 2}, "H": {"spin": "doublet", "dipole_D": 0.0, "symmetry_number": 1}, "MoO2I": {"spin": "doublet", "charges_e": ["Mo +0.79"], "dipole_D": 2.28, "symmetry_number": 1}, "HI": {"spin": "singlet", "reacting_bonds": ["H–I 1.61 Å, order 0.99"], "dipole_D": 0.51, "symmetry_number": 1}}, "reaction_enthalpy_at_298_K_kJ_mol": {"ωB97M-V": -32.9, "PW6B95-D3(BJ)": -13.9, "PBE0-D3(BJ)": -6.4, "r²SCAN-D4": 1.8, "CCSD(T)": -13.2, "range": "34.7 kJ/mol, 254% of their mean size", "signs": "too near zero to tell"}, "of_which_zero_point_kJ_mol": 9.9, "reaction_entropy_at_298_K_J_mol_K": 59.0, "ωB97M-V_reaction_free_energy_at_1_bar_kJ_mol": {"100 °C": -54.9, "200 °C": -60.7, "300 °C": -66.1, "400 °C": -71.3}, "paths": [{"whole_spin": "doublet", "tries": 264, "path": "The lowest found. A lower one may exist.", "stages": [{"saddle_between": "the reactants' complex and an intermediate with both the old and the new bonds, by descents in DFT", "imaginary_mode_cm-1": "44i", "enthalpy_over_the_free_reactants_at_298_K_kJ_mol": {"ωB97M-V": -64.7, "PW6B95-D3(BJ)": -67.5, "PBE0-D3(BJ)": -67.0, "r²SCAN-D4": -62.6, "CCSD(T)": -62.1, "range": "5.4 kJ/mol, 8% of their mean size", "signs": "agree"}, "of_which_zero_point_kJ_mol": 11.6, "entropy_at_298_K_J_mol_K": -102.0, "parting": ["Mo–I 2.68 Å, order 0.78"], "forming": ["H–I 1.90 Å, order 0.40"], "other_bonds_between_the_two": ["Mo–H 1.89 Å, order 0.37", "I–H 2.27 Å, order 0.14"], "charge_on_the_first_reactants_atoms_e": -0.03, "spin_on_them": 0.96, "structure_Å": "Mo 0.00 0.00 0.00; I -0.99 1.39 -2.07; I -2.05 -1.52 0.69; O 1.27 -0.97 -0.53; O 0.37 1.05 1.25; H -1.66 0.05 -0.90"}], "lowest_complexes_found": [{"what": "an intermediate with both the old and the new bonds", "enthalpy_over_the_free_reactants_at_298_K_kJ_mol": {"ωB97M-V": -90.1, "PW6B95-D3(BJ)": -73.3, "PBE0-D3(BJ)": -68.2, "r²SCAN-D4": -52.6, "range": "37.5 kJ/mol, 53% of their mean size", "signs": "agree"}, "entropy_at_298_K_J_mol_K": -79.5, "parting": ["Mo–I 2.74 Å, order 0.59"], "forming": ["H–I 1.62 Å, order 0.93"], "charge_on_the_first_reactants_atoms_e": -0.09, "spin_on_them": 0.97}, {"what": "the reactants' complex", "enthalpy_over_the_free_reactants_at_298_K_kJ_mol": {"ωB97M-V": -56.7, "PW6B95-D3(BJ)": -57.8, "PBE0-D3(BJ)": -55.4, "r²SCAN-D4": -57.2, "range": "2.4 kJ/mol, 4% of their mean size", "signs": "agree"}, "entropy_at_298_K_J_mol_K": -91.5, "parting": ["Mo–I 2.73 Å, order 0.78"], "forming": ["H–I 1.98 Å, order 0.36"], "other_bonds_between_the_two": ["Mo–H 1.81 Å, order 0.53"], "charge_on_the_first_reactants_atoms_e": 0.0, "spin_on_them": 0.89}]}], "rates": {"°C": [100, 200, 300, 400], "log10_rate_constant_cm3_per_molecule_and_s": {"ωB97M-V": [-8.7, -8.6, -8.6, -8.5], "PW6B95-D3(BJ)": [-8.7, -8.6, -8.6, -8.5], "PBE0-D3(BJ)": [-8.7, -8.6, -8.6, -8.5], "r²SCAN-D4": [-8.7, -8.6, -8.6, -8.5], "CCSD(T)": [-8.7, -8.6, -8.6, -8.5], "range": [0.0, 0.0, 0.0, 0.0]}, "ωB97M-V_log10_chance_per_collision": [0.0, 0.0, 0.0, 0.0], "ωB97M-V_limited_at_300_°C_by": "the reactants' meeting, so this is only a ceiling, and the need to line up can make the real rate far lower", "ωB97M-V_tunnelling_factor_at_the_highest_saddle": [1.0, 1.0, 1.0, 1.0]}, "doubts": ["Some of these results are doubtful; see the notes after them."], "notes_on_the_results": {"doubts": ["In DFT the doublet path stops at an intermediate, and the rest of the way wasn't followed, so a higher saddle may have been missed.", "Only one of the two searches found the lowest saddle, and it found no other near it. So this pair's saddles are easily missed, and a far lower one may exist.", "Its highest saddle lies below the free reactants in electronic energy, where transition-state theory overstates the rate. No barrier was sought on the way into the complex before it."]}, "run_times": ["search over shapes, conformers and spins, with the learned potential OrbMol-v2, 3 runs (2 to 5 atoms): 7 to 18 s each on 4 vCPUs (AMD EPYC, Intel Xeon).", "ωB97X-D3(BJ) relaxations and vibrations, and single points in four functionals, in PySCF (5 atoms): 438 s on 8 vCPUs (AMD EPYC).", "ωB97X-D3(BJ) relaxations and vibrations, and single points in four functionals, in PySCF, 2 runs (1 to 2 atoms): 3 to 11 s each on 4 vCPUs (AMD EPYC).", "ωB97X-D3(BJ) relaxations and vibrations, and single points in four functionals, in PySCF (4 atoms): 419 s on 16 vCPUs (AMD EPYC).", "search for a reaction's path, with the learned potential OrbMol-v2, 2 runs (6 atoms): 139 to 178 s each on 16 vCPUs (AMD EPYC).", "ωB97X-D3(BJ) saddle search and vibrations, and single points in four functionals, in PySCF (6 atoms): 1,477 s on 8 vCPUs (AMD EPYC).", "ωB97X-D3(BJ) relaxation of a complex, its vibrations, and single points in four functionals, in PySCF, 2 runs (6 atoms): 461 to 635 s each on 8 vCPUs (AMD EPYC).", "CCSD(T) in a triple-zeta basis, and MP2 in that and a quadruple-zeta one, in PySCF (6 atoms): 4,233 s on 16 vCPUs (AMD EPYC).", "CCSD(T) in a triple-zeta basis, and MP2 in that and a quadruple-zeta one, in PySCF, 2 runs (4 to 5 atoms): 1,362 to 1,999 s each on 8 vCPUs (AMD EPYC).", "CCSD(T) in a triple-zeta basis, and MP2 in that and a quadruple-zeta one, in PySCF, 2 runs (1 to 2 atoms): 2 to 5 s each on 4 vCPUs (AMD EPYC)."]}